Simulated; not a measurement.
{"material": "perovskite BaTiO₃ with 2 Sr for Ba and 2 Hf for Ti in 8 formula units, with its cations in a quasi-random order, stress-free", "wanted": "its energy against competing phases", "series": ["perovskite BaTiO₃ with 2 Sr for Ba and 2 M for Ti in 8 formula units, with its cations in a quasi-random order, stress-free: M changes", "perovskite BaTiO₃ with 2 Sr for Ba in 8 formula units, made neutral, with its cations in a quasi-random order, stress-free: what makes it neutral changes", "perovskite BaTiO₃ with n times 1 Sr for Ba and 1 Hf for Ti, with its cations in a quasi-random order, stress-free: the share changes", "perovskite BaTiO₃ with 2 M for Ba and 2 Hf for Ti in 8 formula units, with its cations in a quasi-random order, stress-free: M changes", "perovskite ATiO₃ with 2 Sr for A and 2 Hf for Ti in 8 formula units, with its cations in a quasi-random order, stress-free: A changes"], "method": "Plane-wave PAW DFT in VASP 6.6.1 (a patched build, r10), at 0 K and without spin, in a neutral periodic cell, Ba₆Sr₂Ti₆Hf₂O₂₄. It has a cutoff of 600 eV, mostly the GW potentials, a correction for Pulay stress, and 8 k-points, moved a quarter of a step off Γ. Its cations' order is the one in that cell whose pair correlations are nearest to a random alloy's. The learned potential PET-MAD searched for distortions from 34 shaken starts, and PBEsol relaxed its lowest 3 minima and went on from the lowest. As the cell repeats, its added Sr and Hf atoms form endless rows of sites under 4 Å apart. Each functional relaxed the atoms and the lattice itself, and went on downhill wherever a vibration at Γ was unstable, alone or with a strain, whose stiffness was taken from the learned potential. So only distortions with this cell's period were tried. PBEsol then relaxed the cell again from the forms into which a field of 1 MV/cm, in any functional, had switched it while storing under a quarter of its work. The forms that the field gave in r²SCAN+rVV10 and the LDA were also relaxed in their own functional. The other functionals relaxed PBEsol's lowest too, and each kept its own lowest. Each other phase has its own search and relaxations, in a cell and on a k-mesh of its own. HSE06's energies are for the r²SCAN+rVV10 structures, as PBEsol's on a fine k-mesh plus the hybrid's change from it on a coarse one.", "definitions": "A formula unit is that of the undoped host, BaTiO₃, with its share of any added or missing atoms. Energies have no zero-point or thermal part, and no surfaces. A cell's framework is the bonds of the cations on Ti's sites, up to 1.3 times each one's mean length. The cell counts as its phase while it keeps most of the ideal framework's bonds, gains few others, and keeps roughly its shape, so it may be tilted, distorted, or rebuilt around a dopant. Coordinations are Hoppe's effective ones. Other compounds of these elements, which weren't tried, may lie lower.", "known_errors": ["These energies have no check against measurements for such oxides.", "In four cases, finer k-meshes moved these energies by up to 1.5 meV per formula unit (6% of that difference), and HSE06's by up to 4 meV (1% of that one).", "A doped cell is one arrangement, and not an average over them. So the arrangement, and the cell's shape, can decide the sign of a change, and of a trend with the share.", "The learned potential slightly favours polar forms. Of the first 135 cells that were searched again from another seed, two ended lower, by 1 and 4 meV per formula unit. "], "a_formula_unit_could_split_into": {"perovskite BaTiO₃": 0.75, "perovskite SrHfO₃": 0.25}, "its energy over the compounds into which it could split, in meV per formula unit": {"r²SCAN+rVV10": 1.3, "PBEsol": 17.8, "LDA": 30.8, "HSE06": -7.2, "methods_agree_on_the_sign": "no"}, "each_phase_in_r²SCAN+rVV10": {"perovskite": {"space_group": "Cm", "a_b_c_A": [4.078, 4.008, 4.008], "volume_per_formula_unit_A3": 65.5, "mean_bond_A_and_coordination": {"Sr": [2.795, 11.4], "Ba": [2.858, 11.9], "Ti": [1.937, 5.0], "Hf": [2.063, 6.0]}, "framework's_bonds": {"ideal": 48, "lost": 0, "new": 0}, "largest_shift_from_an_ideal_site_A": 0.21, "HSE06_gap_eV": 3.97}, "perovskite BaTiO₃": {"space_group": "R3m", "a_b_c_A": [4.005, 4.005, 4.007], "volume_per_formula_unit_A3": 64.27, "mean_bond_A_and_coordination": {"Ba": [2.829, 11.9], "Ti": [1.952, 5.1]}, "framework's_bonds": {"ideal": 24, "lost": 0, "new": 0}, "largest_shift_from_an_ideal_site_A": 0.19, "HSE06_gap_eV": 3.87}, "perovskite SrHfO₃": {"space_group": "Pnma", "a_b_c_A": [4.078, 4.078, 4.071], "volume_per_formula_unit_A3": 67.69, "mean_bond_A_and_coordination": {"Sr": [2.687, 8.2], "Hf": [2.078, 6.0]}, "framework's_bonds": {"ideal": 24, "lost": 0, "new": 0}, "largest_shift_from_an_ideal_site_A": 0.41, "HSE06_gap_eV": 5.86}}, "run_times": ["a search with the learned potential PET-MAD, 3 runs (20 to 40 atoms): 61 to 291 s each on 16 vCPUs (AMD EPYC).", "PBEsol relaxation in VASP, 7 runs (40 atoms): 375 to 905 s each on 32 vCPUs (AMD EPYC, Intel Xeon).", "PBEsol forces on displaced atoms in VASP, 11 runs (40 atoms): 1,658 to 2,758 s each on 32 vCPUs (AMD EPYC, Intel Xeon).", "r²SCAN+rVV10 relaxation in VASP, 4 runs (40 atoms): 1,441 to 1,737 s each on 32 vCPUs (AMD EPYC, Intel Xeon).", "PBEsol permittivity and Born charges by perturbation theory in VASP, 4 runs (40 atoms): 1,792 to 3,240 s each on 32 vCPUs (AMD EPYC, Intel Xeon).", "r²SCAN+rVV10 forces on displaced atoms in VASP, 11 runs (40 atoms): 701 to 1,731 s each on 32 vCPUs (AMD EPYC, Intel Xeon).", "r²SCAN+rVV10 relaxation under constant forces in VASP, 9 runs (40 atoms): 1,027 to 2,517 s each on 32 vCPUs (AMD EPYC, Intel Xeon).", "PBEsol relaxation under constant forces in VASP, 4 runs (40 atoms): 398 to 760 s each on 32 vCPUs (AMD EPYC, Intel Xeon).", "LDA relaxation in VASP, 4 runs (40 atoms): 356 to 1,239 s each on 32 vCPUs (AMD EPYC, Intel Xeon).", "LDA forces on displaced atoms in VASP, 7 runs (40 atoms): 258 to 2,878 s each on 32 vCPUs (AMD EPYC, Intel Xeon).", "LDA permittivity and Born charges by perturbation theory in VASP, 2 runs (40 atoms): 1,377 to 2,055 s each on 32 vCPUs (AMD EPYC).", "LDA relaxation under constant forces in VASP, 5 runs (40 atoms): 363 to 1,373 s each on 32 vCPUs (AMD EPYC).", "r²SCAN+rVV10 levels on a fine mesh in VASP (40 atoms): 1,254 s on 32 vCPUs (AMD EPYC).", "PBEsol levels on a fine mesh in VASP, 2 runs (40 atoms): 465 to 513 s each on 32 vCPUs (Intel Xeon).", "LDA levels on a fine mesh in VASP (40 atoms): 1,346 s on 32 vCPUs (Intel Xeon).", "HSE06 single point in VASP, 3 runs (20 to 40 atoms): 410 to 1,901 s each on 32 vCPUs (AMD EPYC).", "dielectric-dependent hybrid single point in VASP (40 atoms): 1,118 s on 32 vCPUs (AMD EPYC).", "PBEsol relaxation in VASP, 6 runs (20 atoms): 121 to 265 s each on 16 vCPUs (AMD EPYC, Intel Xeon).", "PBEsol forces on displaced atoms in VASP, 4 runs (20 atoms): 451 to 845 s each on 16 vCPUs (AMD EPYC, Intel Xeon).", "r²SCAN+rVV10 relaxation in VASP, 2 runs (20 atoms): 628 to 967 s each on 16 vCPUs (AMD EPYC).", "PBEsol permittivity and Born charges by perturbation theory in VASP, 2 runs (20 atoms): 544 to 1,120 s each on 16 vCPUs (AMD EPYC, Intel Xeon).", "r²SCAN+rVV10 forces on displaced atoms in VASP, 4 runs (20 atoms): 690 to 859 s each on 16 vCPUs (AMD EPYC).", "LDA relaxation in VASP, 2 runs (20 atoms): 174 to 301 s each on 16 vCPUs (AMD EPYC, Intel Xeon).", "LDA forces on displaced atoms in VASP, 4 runs (20 atoms): 120 to 584 s each on 16 vCPUs (AMD EPYC).", "PBEsol levels on a fine mesh in VASP, 2 runs (20 atoms): 229 to 291 s each on 16 vCPUs (AMD EPYC)."]}